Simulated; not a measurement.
{"formula": "FeSc7Br12", "space_group": "R-3", "property": "magnetic ground state among collinear orders", "method": {"name": "r²SCAN+rVV10", "program": "dft", "known_error": "On insulators without a U in our tests, it told rightly whether a magnet has a net moment or is an antiferromagnet in 124 of 135, missed measured ordered moments by 0.4 μB on average, and gave an order to 9 of 22 that really have none. Its competing phases and elements may have used any of our builds. Put on one zero, their energies agreed within 0.13 meV per atom in nine of ten, but about one magnetic run in fifty ended in another state."}, "notes": ["The moments are spins alone, and a site's is that within a sphere whose radius is about 0.4 of its atom's shortest bond.", "A label such as Sc1 counts that element's sites, in the structure's order.", "Without a U, the gap in r²SCAN+rVV10 of a compound with moments on an open d shell can be several times too narrow."], "caution": "Some of these results are doubtful; see the notes after them.", "structure": {"cell": {"a": 13.814, "c": 9.507}, "sites": [["Fe", "3a", 0, 0, 0], ["Sc", "3b", 0, 0, 0.5], ["Sc", "18f", 0.0451, 0.1619, 0.8608], ["Br", "18f", 0.0197, 0.587, 0.6608], ["Br", "18f", 0.0501, 0.1757, 0.3367]], "relaxed_in": "r²SCAN+rVV10", "starting_structure": "a guess, made by putting other elements into another crystal's structure, and relaxing or resizing it with learned potentials"}, "values": {"magnetic_order": "antiferromagnetic", "kind_of_order_is_decided_in_this_method": false, "net_moment_μB_per_formula_unit": 0.0, "site_moments_μB": {"Fe": [0.4, -0.4], "Sc1": [0.07, -0.07], "Sc2": [0.1, -0.1]}, "list_of_orders": [{"order": "the ground state's order (spins opposed in 2/3 of the Fe–Fe pairs at 8.58 Å)", "energy_meV_per_magnetic_atom": -1.0}, {"order": "parallel spins on Fe", "energy_meV_per_magnetic_atom": 0}, {"order": "spins opposed in all of the Fe–Fe pairs at 8.58 Å", "energy_meV_per_magnetic_atom": 0.3}, {"order": "spins opposed in 1/3 of the Fe–Fe pairs at 8.58 Å", "energy_meV_per_magnetic_atom": 0.8}]}, "ground_state": {"method": "r²SCAN+rVV10", "program": "dft", "energy_above_hull_meV_per_atom": 0}, "notes_on_the_results": {"notes": ["By their coarse meshes of k-points, the list's energies can be several meV off.", "The magnetic order is undecided, since the lowest states are too close to rank with confidence. One of them has a net moment of 1.0 μB per formula unit, and the values are for another. Spins are opposed in 2/3 of the Fe–Fe pairs at 8.58 Å and in none at 9.51 Å. The spins form alternating (110) layers, 6.9 Å apart. The spins lie 8.6 Å or more apart and hardly couple, so they would be paramagnetic at all but the lowest temperatures.", "This is the lowest state found from ten collinear starts. The list's distances and energies, per Fe, are from rougher runs with fewer k-points, on the structure relaxed from parallel spins. With the full k-points, and relaxed only where that promised a gain, this state lies 0.8 meV per Fe below the state whose large Fe spins are parallel. Relaxing this order promised next to no gain, so its structure is the one to which the parallel start relaxed. The list leaves out the state without moments, which lies at +167."]}}